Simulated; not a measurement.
{"reaction": "RhF6 + SiH2Cl2 → RhClF5 + SiH2ClF", "what": "Exchange of ligands in the gas: F on Rh changes places with Cl on the Si of SiH2Cl2.", "about": "One reaction of two uncharged molecules in the gas. The first is a precursor for atomic layer or chemical vapour deposition, a fragment of one or the product of its earlier exchanges, and the other a co-reactant, etchant, by-product or radical that it may meet. Such reactions run where doses overlap, and are only analogues of those on a surface. The reaction was listed by rule, so the same pair may react faster in another way, and its molecules may never have been made. Each is taken as a monomer, though some, such as BH3 and many of Al's, dimerise. Formulas show which atoms are joined, and no multiple bonds.", "method": {"program": "PySCF 2.15.1, in Gaussian basis sets with density fitting. Elements beyond Kr have scalar-relativistic core potentials, and lighter ones no relativity.", "search": "The learned potential OrbMol-v2 searched each molecule's shapes, conformers and spins. It sought the path from random guesses with the bonds half made, and by drawing the free molecules together, and followed each saddle down on both sides. Isomers of one complex are taken to interconvert freely.", "structures": "The lowest few forms of each molecule and the lowest path's saddles were relaxed in ωB97X-D3(BJ), in def2-TZVP with def2-SVP on C and H. So were that path's intermediates, and the reactants' complex and the deepest one where the potential binds them by over 34 kJ/mol, in one whole spin. That functional also gave the harmonic vibrations (by finite differences), the dipoles, the Mayer bond orders and the Hirshfeld charges, whose free atoms are spherical, spin-restricted Hartree–Fock ones.", "energies": "Single points on those structures in def2-TZVPD, with no counterpoise correction. ωB97M-V is the main method, and each molecule has the spin that is lowest in it. Open shells are unrestricted, and so is a singlet saddle, pair's complex or molecule with a partly filled d shell, where ωB97X-D3(BJ) finds that lower. Those states were tested for stability only in that functional, from which the others start. The d⁰ molecules of Cr, Ru and Os were tested too, unless a doubt says otherwise, but are taken as open shells only where all four functionals prefer that by 8 kJ/mol or more, since exact exchange favours it. Other singlet molecules are restricted and untested. r²SCAN has no exact exchange, and usually puts barriers too low. Spin–orbit coupling is left out, but for the levels of free O, OH and halogen atoms, which are from separate first-order PBE0 runs in our DFT code.", "CCSD(T)": "On restricted Hartree–Fock orbitals with a frozen core, in def2-TZVPP, plus MP2's change on going to def2-QZVPP. It isn't extrapolated to a complete basis. Transition metals' outer s and p shells, and the d shells of Ga to Br and In to I, are correlated in these valence bases with no counterpoise correction, which overbinds their saddles and complexes (by up to 26 kJ/mol, or 39%, in a few tests in MP2).", "thermal_terms": "Ideal gases at 1 bar, of rigid rotors with unscaled harmonic vibrations, each in one conformer. The entropy of modes under about 100 cm⁻¹ is damped by Grimme's formula. All the methods share these terms."}, "known_errors": ["Against measurements on small molecules, ωB97M-V missed three of our five marks. Its reaction enthalpies are off by 7 kJ/mol on average (8%) in 27 cases with no transition metal, which passed, and by 20 (24%) in 14 with one, which missed. Its 16 rates of abstraction are off threefold on average, which passed. Its 12 other rates are off twentyfold, and their changes between like cases by 106%, which missed. The worst are its only two of transition metals: Ti(NMe2)4 with NH3 is ten million times too slow, for no known reason, and Fe(CO)4 with H2, which changes spin, 20,000 times too fast. Its 20 activation energies are off by 7 kJ/mol (42%), which missed. In that order CCSD(T), which lacks that Ti case, is off by 6%, 16%, elevenfold, eightfold and 21%. Four more cases have no calculated rate. Nearly all the rates are of silanes and germanes, and none is of Mo, W, Ru, Rh or Ir, nor of an exchange between centres, a silylation, an addition to an oxo or a transfer of O.", "In 47 random cases with a rate, most of them small, a separate search from other random starts gave one over ten times higher in 1 (2%), by 300,000 times, and over ten times lower in 2.", "DFT refines only the potential's lowest saddle for a stage, unless that fails. "], "molecules": {"RhF6": {"spin": "quartet", "reacting_bonds": ["Rh–F 1.81 Å, order 0.90"], "charges_e": ["Rh +1.05"], "dipole_D": 0.0, "symmetry_number": 24}, "SiH2Cl2": {"spin": "singlet", "reacting_bonds": ["Si–Cl 2.04 Å, order 1.18"], "charges_e": ["Si +0.35"], "dipole_D": 1.23, "symmetry_number": 2}, "RhClF5": {"spin": "quartet", "other_spins_over_it_kJ_mol": {"doublet, as one determinant that mixes spins (⟨S²⟩ is 1.76 in ωB97M-V), so the pure spin's gap can be far from this": {"ωB97M-V": 2.3, "PW6B95-D3(BJ)": 16.0, "PBE0-D3(BJ)": 20.1, "r²SCAN-D4": 46.4}}, "reacting_bonds": ["Rh–Cl 2.37 Å, order 0.64"], "charges_e": ["Rh +0.86"], "dipole_D": 4.45, "symmetry_number": 4}, "SiH2ClF": {"spin": "singlet", "reacting_bonds": ["Si–F 1.59 Å, order 1.11"], "charges_e": ["Si +0.44"], "dipole_D": 1.38, "symmetry_number": 1}}, "reaction_enthalpy_at_298_K_kJ_mol": {"ωB97M-V": -97.3, "PW6B95-D3(BJ)": -91.1, "PBE0-D3(BJ)": -76.8, "r²SCAN-D4": -73.9, "CCSD(T)": -91.7, "range": "23.4 kJ/mol, 27% of their mean size", "signs": "agree"}, "of_which_zero_point_kJ_mol": -2.7, "reaction_entropy_at_298_K_J_mol_K": 33.2, "ωB97M-V_reaction_free_energy_at_1_bar_kJ_mol": {"100 °C": -109.5, "200 °C": -112.6, "300 °C": -115.6, "400 °C": -118.6}, "paths": [{"whole_spin": "quartet", "tries": 216, "path": "The lowest that one search found, which DFT didn't confirm whole, so it has no rate. A lower one may exist.", "another_search": "Those tries were in two searches, of which the other gave a path that DFT didn't confirm whole.", "stages": [{"no_saddle_in_DFT": "The potential has one between the reactants' complex and the products' complex. DFT converged one from it, but its descents didn't reach those minima.", "electronic_energy_of_the_potentials_saddle_over_the_free_reactants_kJ_mol": {"ωB97M-V": -34.2, "PW6B95-D3(BJ)": -37.4, "PBE0-D3(BJ)": -16.5, "r²SCAN-D4": 20.9, "range": "58.3 kJ/mol, 214% of their mean size", "signs": "differ"}}], "lowest_complexes_found": [{"what": "the products' complex", "enthalpy_over_the_free_reactants_at_298_K_kJ_mol": {"ωB97M-V": -184.9, "PW6B95-D3(BJ)": -173.9, "PBE0-D3(BJ)": -157.6, "r²SCAN-D4": -107.5, "range": "77.4 kJ/mol, 50% of their mean size", "signs": "agree"}, "entropy_at_298_K_J_mol_K": -146.9, "parting": ["Rh–F 3.66 Å, order 0.00", "Si–Cl 2.30 Å, order 0.64"], "forming": ["Rh–Cl 2.32 Å, order 0.74", "Si–F 1.59 Å, order 1.20"], "other_bonds_between_the_two": ["F–Si 1.87 Å, order 0.56"], "charge_on_the_first_reactants_atoms_e": -0.25, "spin_on_them": 2.04}, {"what": "the reactants' complex", "enthalpy_over_the_free_reactants_at_298_K_kJ_mol": {"ωB97M-V": -115.3, "PW6B95-D3(BJ)": -98.9, "PBE0-D3(BJ)": -73.8, "r²SCAN-D4": -16.1, "range": "99.2 kJ/mol, 130% of their mean size", "signs": "agree"}, "entropy_at_298_K_J_mol_K": -119.5, "parting": ["Rh–F 2.13 Å, order 0.25", "Si–Cl 2.06 Å, order 1.07"], "forming": ["Rh–Cl 4.01 Å, order 0.00", "Si–F 1.68 Å, order 0.77"], "charge_on_the_first_reactants_atoms_e": -0.33, "spin_on_them": 2.0}, {"what": "an intermediate that of the reacting bonds has only the old Rh–F and the new Si–F, off the path that was found", "enthalpy_over_the_free_reactants_at_298_K_kJ_mol": {"ωB97M-V": -116.6, "PW6B95-D3(BJ)": -92.3, "PBE0-D3(BJ)": -67.2, "r²SCAN-D4": -9.8, "range": "106.8 kJ/mol, 149% of their mean size", "signs": "agree"}, "entropy_at_298_K_J_mol_K": -113.5, "parting": ["Rh–F 2.12 Å, order 0.27", "Si–Cl 3.37 Å, order 0.05"], "forming": ["Rh–Cl 4.92 Å, order 0.00", "Si–F 1.67 Å, order 0.79"], "charge_on_the_first_reactants_atoms_e": -0.25, "spin_on_them": 2.0}]}], "run_times": ["search over shapes, conformers and spins, with the learned potential OrbMol-v2, 4 runs (5 to 7 atoms): 13 to 31 s each on 4 vCPUs (AMD EPYC, Intel Xeon).", "ωB97X-D3(BJ) relaxations and vibrations, and single points in four functionals, in PySCF, 2 runs (7 atoms): 7,872 to 8,030 s each on 16 vCPUs (AMD EPYC).", "ωB97X-D3(BJ) relaxations and vibrations, and single points in four functionals, in PySCF, 2 runs (5 atoms): 51 to 66 s each on 4 vCPUs (AMD EPYC).", "search for a reaction's path, with the learned potential OrbMol-v2, 2 runs (12 atoms): 281 to 446 s each on 16 vCPUs (AMD EPYC).", "ωB97X-D3(BJ) saddle search and vibrations, and single points in four functionals, in PySCF, 3 runs (12 atoms): 6,587 to 14,129 s each on 16 vCPUs (AMD EPYC).", "ωB97X-D3(BJ) relaxation of a complex, its vibrations, and single points in four functionals, in PySCF, 3 runs (12 atoms): 3,022 to 4,390 s each on 16 vCPUs (AMD EPYC, Intel Xeon).", "ωB97X-D3(BJ) relaxation of a complex, in PySCF (12 atoms): 4,326 s on 16 vCPUs (AMD EPYC).", "CCSD(T) in a triple-zeta basis, and MP2 in that and a quadruple-zeta one, in PySCF, 2 runs (7 atoms): 4,445 to 7,225 s each on 16 vCPUs (AMD EPYC, Intel Xeon).", "CCSD(T) in a triple-zeta basis, and MP2 in that and a quadruple-zeta one, in PySCF, 2 runs (5 atoms): 50 to 63 s each on 4 vCPUs (AMD EPYC).", "search for forms with the ligands in other places, with the learned potential OrbMol-v2 (7 atoms): 11 s on 4 vCPUs (Intel Xeon)."]}